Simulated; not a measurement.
{"material": "P-6m2 ZrTe(10-11) on P6₃/mmc MgMoN₂(0001)", "family": "metals on semiconductors and insulators", "design": {"substrate": "MgMoN2", "film": "ZrTe", "fit": 1}, "method": "One abrupt interface between two stoichiometric slabs in vacuum, at 0 K, with the film strained to the substrate. Indices are on the axes of each space group's standard setting. Each crystal was relaxed beforehand in r²SCAN+rVV10 in VASP. The learned potential PET-MAD ranked its faces and endings, and with D3 chose the arrangement, and but for magnetic metals and some other magnets set the film's thinning and inner displacements and each slab's far face, which DFT holds as they are. r²SCAN+rVV10 in our DFT code (PAW, 480 eV, dipole correction) relaxed up to 6 Å on each side of the interface, and the same atoms of each slab alone, for up to three pairs of endings. The values are those of the pair with the highest work of separation less the cost of its two cuts, which is the potential's less what the bare slabs gain in DFT. Band edges are those of the unstrained bulk crystals in HSE06, plus any spin–orbit shift from r²SCAN in VASP, lined up by the atoms' potentials in each slab's middle, and followed to the interface along any field there.", "check_against_measurements": {"summary": "The barriers were compared with published measurements on 249 pairs, whatever face was measured and with a pair's two barriers related by its measured gap, and were 0.45 eV off for electrons and 0.53 for holes (root mean square), with the largest misses on wide gaps. Their differences between two substrates under one metal beat predicting none, though for electrons only narrowly without the gaps of over 5 eV, but those between two metals on one substrate didn't: they were 0.44 eV off against 0.38, though 70% of those measured at 0.2 eV or more had the right sign. The works were compared with those of 62 pairs, mostly from liquid drops on ceramics or glass and then raised by 28% (the median by which the solid metals' calculated surface energies exceed their liquids' measured surface tensions), and were 0.76 J/m² too high on average, most of all on nitrides, SiC and diamond, and their differences were worse than predicting none (1.04 against 0.54 J/m²). The dipole is unchecked. Where two metals' barriers were calculated to differ by 0.65 eV or more, the measured difference was typically a third of that, so a ranking of metals is the calculation's, and may not hold in real contacts. The 25 electron barriers that were calculated at 0.6 eV or less, with 1.5 eV or more for holes, were 0.5 eV too low on average. About a fifth of the library was added after this comparison: most of its magnets, ordered alloys and semimetals, every crystal of over 24 atoms, and those with Pr, Nd or a noble gas. Eleven electron barriers with those metals, seven of them Cr's, were then 0.77 eV off, or 0.43 without Cr on BN, which was 2.2 eV too low. Three more were stopped unfinished.", "properties": {"electron barrier": {"bar": "missed, with an error in a change of substrate of 0.63 eV, against a bar of 0.40 and 1.31 for predicting no change", "least_change_taken_as_resolved": "0.65 eV"}, "hole barrier": {"bar": "missed, with an error in a change of substrate of 0.80 eV, against a bar of 0.40 and 1.71 for predicting no change", "least_change_taken_as_resolved": "0.8 eV"}}, "failed": {"a barrier's change between two metals on one substrate": "an error of 0.44 eV, against a bar of 0.40 and 0.38 for predicting no change", "work of separation": "an error in a change of 1.04 J/m², against a bar of 0.45 and 0.54 for predicting no change"}}, "known_limit": "Against measurements of liquid metals on crystals with a gap, this method's works of separation did worse than predicting no change. They are those of ideal, clean faces, and can be many times the measured ones, above all on diamond, SiC and nitrides.", "warnings": ["Nothing tests how far the two crystals would react in time, or whether this interface could be grown. Other faces, endings or oxygen contents can give very different values."], "caution": "Some of these results are doubtful; see the notes after them.", "substrate": {"formula": "MgMoN2", "space_group": "P6_3/mmc", "lattice_lengths_A": [2.906, 2.906, 10.504], "face": "(0001)", "cells_in_the_ending": 2, "outer_planes_before_relaxing": "Mg, N₂ at 1.3 Å, Mo₂ at 2.6 Å", "on_the_relaxed_bare_face": "each element's outermost atom lies at a depth of 0.0 Å for Mg, 1.1 Å for N and 2.4 Å for Mo", "hse06_gap_eV": 1.28, "r2scan_rvv10_gap_without_spin_orbit_coupling_eV": 0.87, "spin_orbit_coupling_included": true, "bare_ionisation_energy_eV": 3.26, "bare_electron_affinity_eV": 1.99}, "film": {"formula": "ZrTe", "space_group": "P-6m2", "lattice_lengths_A": [3.785, 3.785, 3.873], "face": "(10-11)", "cells_in_the_ending": 1, "outer_planes_before_relaxing": "Zr, Te at 0.4 Å, Zr at 2.5 Å, Te at 2.9 Å", "on_the_relaxed_bare_face": "each element's outermost atom lies at a depth of 0.0 Å for Te and 0.2 Å for Zr", "note": "The lattice lengths are the unstrained crystal's, and the bare levels the strained film's.", "bare_work_function_eV": 3.15}, "fit": "3 cells of ZrTe(10-11) on 8 of MgMoN₂(0001), with [1-10-1] along [1-540], in 58.5 Å² and 190 atoms; the film is strained by +2.4% and −0.8% in the plane and −0.4% along its normal", "values": {"electron_barrier_eV": 1.47, "hole_barrier_eV": -0.19, "work_of_separation_J_per_m2": 1.34, "shortest_distance_across_A": 2.96, "interface_dipole_eV": -0.3}, "standard_errors": {"electron_barrier_eV": 0.2, "hole_barrier_eV": 0.2, "interface_dipole_eV": 0.2}, "definitions": {"electron_barrier_eV": "The substrate's conduction edge less the Fermi level.", "hole_barrier_eV": "The Fermi level less the substrate's valence edge.", "work_of_separation_J_per_m2": "The energy to part the interface into two relaxed slabs, with the film still strained.", "shortest_distance_across_A": "The shortest distance between an atom of the substrate and one of the film.", "interface_dipole_eV": "How far joining raises the film's levels against the substrate's, from where a common vacuum level puts them.", "standard_errors": "Rough allowances for tied endings, a field in a slab, charge in r²SCAN's bands or a semimetal's gap on the k-mesh. They aren't statistical, and leave out the method's own error."}, "search": ["the learned potential PET-MAD, with D3's dispersion, relaxed 32 placings, and has a work of separation of 1.66 J/m² for this one", "MgMoN₂(0001) is made neutral by a partly filled outer plane, and ends, before relaxing and in 2 cells of its face, in Mg, N₂ at 1.3 Å, Mo₂ at 2.6 Å", "ZrTe ends, before relaxing and in one cell of its face, in Zr, Te at 0.4 Å, Zr at 2.5 Å, Te at 2.9 Å"], "other_endings": [], "bonding": "shortest distance across 2.96 Å (Te–Mg, the film's atom first); contacts within 1.17 times their covalent radii and 0.7 Å of both atoms' shortest: Te–Mg 5.1 per nm² at 2.96–3.09 Å, Zr–Mg 8.5 per nm² at 3.01–3.39 Å", "structure": {"cell_A": [[5.813, 5.034, 0.0], [-5.813, 5.034, 0.0], [0.0, 0.0, 51.84]], "symbols": "Mg N N Mo Mo N N Mg Mg N N Mo Mo N N Mg Mg N N Mo Mo N N Mg Mg N N Mo Mo N N Mg Mg N N Mo Mo N N Mg Mg N N Mo Mo N N Mg Mg N N Mo Mo N N Mg Mg N N Mo Mo N N Mg Mg N N Mo Mo N N Mg Mg N N Mo Mo N N Mg Mg N N Mo Mo N N Mg Mg N N Mo Mo N N Mg Mg N N Mo Mo N N Mg Mg N N Mo Mo N N Mg Mg N N Mo Mo N N Mg Mg N N Mo Mo N N Mg Mg N N Mo Mo N N Mg Mg N N Mo Mo N N Mg Mg N N Mo Mo N N Mg Mg N N Mo Mo N N Mg Te Zr Te Zr Te Zr Te Zr Te Zr Te Zr Te Zr Te Zr Te Zr Te Zr Te Zr Te Zr Te Zr Te Zr Te Zr", "substrate_atoms": 160, "positions_from_the_learned_potential_A": [[-2.9, 5.07, 6.59], [4.36, 4.21, 7.76], [-2.9, 6.7, 7.83], [-1.45, 5.89, 9.07], [2.91, 3.34, 9.0], [4.36, 4.18, 10.31], [-2.91, 6.73, 10.35], [-2.9, 5.03, 11.64], [-1.45, 7.56, 11.65], [-1.45, 5.87, 12.99], [2.91, 3.36, 12.99], [4.36, 4.19, 14.28], [-2.91, 6.71, 14.28], [-1.45, 5.87, 15.57], [2.91, 3.36, 15.57], [-2.91, 5.03, 16.91], [-1.45, 7.55, 16.91], [4.36, 4.19, 18.24], [-2.91, 6.71, 18.24], [-1.45, 5.87, 19.53], [2.91, 3.36, 19.53], [4.36, 4.19, 20.83], [-2.91, 6.71, 20.83], [-2.91, 5.03, 22.16], [-1.45, 7.55, 22.16], [-1.45, 5.87, 23.49], [2.91, 3.36, 23.49], [4.36, 4.19, 24.79], [-2.91, 6.71, 24.79], [-1.45, 5.87, 26.08], [2.91, 3.36, 26.08], [-2.91, 5.04, 27.41], [-1.45, 7.55, 27.41], [4.36, 4.2, 28.7], [-2.9, 6.7, 28.76], [-1.46, 5.87, 30.08], [2.9, 3.37, 30.0], [4.36, 4.19, 31.21], [-2.9, 6.76, 31.31], [-1.46, 7.68, 32.57], [0.0, 0.04, 6.59], [1.46, 4.21, 7.76], [0.0, 1.66, 7.83], [-4.36, 5.89, 9.07], [0.0, 3.34, 9.0], [1.45, 4.18, 10.31], [0.0, 1.69, 10.35], [0.0, 10.06, 11.64], [1.45, 2.52, 11.65], [-4.36, 5.87, 12.99], [0.0, 3.36, 12.99], [1.45, 4.19, 14.28], [0.0, 1.68, 14.28], [-4.36, 5.87, 15.57], [0.0, 3.36, 15.57], [0.0, 0.0, 16.91], [1.45, 2.52, 16.91], [1.45, 4.19, 18.24], [0.0, 1.68, 18.24], [-4.36, 5.87, 19.53], [0.0, 3.36, 19.53], [1.45, 4.19, 20.83], [0.0, 1.68, 20.83], [0.0, 0.0, 22.16], [1.45, 2.52, 22.16], [-4.36, 5.87, 23.49], [0.0, 3.36, 23.49], [1.45, 4.19, 24.79], [0.0, 1.68, 24.79], [-4.36, 5.87, 26.08], [0.0, 3.36, 26.08], [0.0, 0.01, 27.41], [1.45, 2.51, 27.41], [1.45, 4.21, 28.71], [0.0, 1.67, 28.74], [-4.36, 5.86, 30.06], [-0.0, 3.37, 30.0], [1.46, 4.18, 31.24], [0.01, 1.68, 31.28], [1.4, 2.55, 32.51], [0.0, 5.07, 6.59], [-4.36, 4.21, 7.76], [0.0, 6.7, 7.83], [1.45, 5.89, 9.07], [0.0, 8.37, 9.0], [-4.36, 4.18, 10.31], [0.0, 6.73, 10.35], [0.0, 5.03, 11.64], [1.45, 7.56, 11.65], [1.45, 5.87, 12.99], [0.0, 8.39, 12.99], [-4.36, 4.19, 14.28], [0.0, 6.71, 14.28], [1.45, 5.87, 15.57], [0.0, 8.39, 15.57], [0.0, 5.03, 16.91], [1.45, 7.55, 16.91], [-4.36, 4.19, 18.24], [0.0, 6.71, 18.24], [1.45, 5.87, 19.53], [0.0, 8.39, 19.53], [-4.36, 4.19, 20.83], [0.0, 6.71, 20.83], [0.0, 5.03, 22.16], [1.45, 7.55, 22.16], [1.45, 5.87, 23.49], [0.0, 8.39, 23.49], [-4.36, 4.19, 24.79], [0.0, 6.71, 24.79], [1.45, 5.87, 26.08], [0.0, 8.39, 26.08], [-0.0, 5.04, 27.41], [1.45, 7.55, 27.41], [-4.36, 4.21, 28.71], [-0.01, 6.7, 28.76], [1.44, 5.86, 30.06], [-0.01, 8.4, 30.0], [-4.37, 4.18, 31.24], [-0.01, 6.76, 31.3], [1.5, 7.59, 32.51], [2.91, 5.07, 6.59], [-1.45, 4.21, 7.76], [2.91, 6.7, 7.83], [4.36, 5.89, 9.07], [-2.91, 3.34, 9.0], [-1.45, 4.18, 10.31], [2.91, 6.73, 10.35], [2.91, 5.03, 11.64], [-1.45, 2.52, 11.65], [4.36, 5.87, 12.99], [-2.91, 3.36, 12.99], [-1.45, 4.19, 14.28], [2.91, 6.71, 14.28], [4.36, 5.87, 15.57], [-2.91, 3.36, 15.57], [2.91, 5.03, 16.91], [-1.45, 2.52, 16.91], [-1.45, 4.19, 18.24], [2.91, 6.71, 18.24], [4.36, 5.87, 19.53], [-2.91, 3.36, 19.53], [-1.45, 4.19, 20.83], [2.91, 6.71, 20.83], [2.91, 5.03, 22.16], [-1.45, 2.52, 22.16], [4.36, 5.87, 23.49], [-2.91, 3.36, 23.49], [-1.45, 4.19, 24.79], [2.91, 6.71, 24.79], [4.36, 5.87, 26.08], [-2.91, 3.36, 26.08], [2.9, 5.04, 27.41], [-1.45, 2.52, 27.41], [-1.46, 4.21, 28.73], [2.9, 6.7, 28.74], [4.36, 5.85, 30.03], [-2.91, 3.37, 30.0], [-1.46, 4.16, 31.27], [2.89, 6.71, 31.28], [-1.46, 2.44, 32.43], [-1.46, 2.89, 45.25], [2.42, 5.88, 44.49], [4.36, 4.91, 42.6], [-1.46, 2.74, 42.27], [2.42, 7.03, 40.14], [4.35, 4.88, 39.71], [2.42, 4.09, 37.7], [2.4, 6.97, 37.17], [4.35, 6.25, 35.02], [2.51, 4.05, 34.9], [2.42, 2.89, 45.25], [0.48, 0.84, 44.49], [-3.39, 4.91, 42.6], [2.42, 2.74, 42.27], [0.48, 2.0, 40.14], [-3.4, 4.88, 39.71], [0.48, 9.12, 37.7], [0.49, 1.93, 37.18], [-3.43, 6.19, 34.96], [0.38, 9.09, 34.91], [0.48, 7.92, 45.25], [-1.46, 5.88, 44.49], [0.48, 4.91, 42.6], [0.48, 7.78, 42.27], [-1.46, 7.03, 40.14], [0.48, 4.88, 39.71], [-1.46, 4.08, 37.69], [-1.46, 6.96, 37.14], [0.51, 6.19, 34.96], [-1.46, 4.08, 34.88]], "relaxed_positions_A": [[-2.9, 5.07, 6.59], [4.36, 4.21, 7.76], [-2.9, 6.7, 7.83], [-1.45, 5.89, 9.07], [2.91, 3.34, 9.0], [4.36, 4.18, 10.31], [-2.91, 6.73, 10.35], [-2.9, 5.03, 11.64], [-1.45, 7.56, 11.65], [-1.45, 5.87, 12.99], [2.91, 3.36, 12.99], [4.36, 4.19, 14.28], [-2.91, 6.71, 14.28], [-1.45, 5.87, 15.57], [2.91, 3.36, 15.57], [-2.91, 5.03, 16.91], [-1.45, 7.55, 16.91], [4.36, 4.19, 18.24], [-2.91, 6.71, 18.24], [-1.45, 5.87, 19.53], [2.91, 3.36, 19.53], [4.36, 4.19, 20.83], [-2.91, 6.71, 20.83], [-2.91, 5.03, 22.16], [-1.45, 7.55, 22.16], [-1.45, 5.87, 23.49], [2.91, 3.36, 23.49], [4.36, 4.19, 24.79], [-2.91, 6.71, 24.79], [-1.45, 5.87, 26.08], [2.91, 3.36, 26.08], [-2.9, 5.04, 27.43], [-1.45, 7.55, 27.43], [4.36, 4.21, 28.71], [-2.9, 6.7, 28.77], [-1.45, 5.86, 30.1], [2.91, 3.37, 30.01], [4.36, 4.18, 31.2], [-2.9, 6.76, 31.31], [-1.45, 7.67, 32.54], [0.0, 0.04, 6.59], [1.46, 4.21, 7.76], [0.0, 1.66, 7.83], [-4.36, 5.89, 9.07], [0.0, 3.34, 9.0], [1.45, 4.18, 10.31], [0.0, 1.69, 10.35], [0.0, 10.06, 11.64], [1.45, 2.52, 11.65], [-4.36, 5.87, 12.99], [0.0, 3.36, 12.99], [1.45, 4.19, 14.28], [0.0, 1.68, 14.28], [-4.36, 5.87, 15.57], [0.0, 3.36, 15.57], [0.0, 0.0, 16.91], [1.45, 2.52, 16.91], [1.45, 4.19, 18.24], [0.0, 1.68, 18.24], [-4.36, 5.87, 19.53], [0.0, 3.36, 19.53], [1.45, 4.19, 20.83], [0.0, 1.68, 20.83], [0.0, 0.0, 22.16], [1.45, 2.52, 22.16], [-4.36, 5.87, 23.49], [0.0, 3.36, 23.49], [1.45, 4.19, 24.79], [0.0, 1.68, 24.79], [-4.36, 5.87, 26.08], [0.0, 3.36, 26.08], [0.0, 0.01, 27.42], [1.45, 2.51, 27.43], [1.45, 4.21, 28.73], [0.0, 1.67, 28.76], [-4.35, 5.86, 30.07], [0.0, 3.37, 30.02], [1.47, 4.17, 31.24], [0.01, 1.68, 31.29], [1.42, 2.54, 32.49], [0.0, 5.07, 6.59], [-4.36, 4.21, 7.76], [0.0, 6.7, 7.83], [1.45, 5.89, 9.07], [0.0, 8.37, 9.0], [-4.36, 4.18, 10.31], [0.0, 6.73, 10.35], [0.0, 5.03, 11.64], [1.45, 7.56, 11.65], [1.45, 5.87, 12.99], [0.0, 8.39, 12.99], [-4.36, 4.19, 14.28], [0.0, 6.71, 14.28], [1.45, 5.87, 15.57], [0.0, 8.39, 15.57], [0.0, 5.03, 16.91], [1.45, 7.55, 16.91], [-4.36, 4.19, 18.24], [0.0, 6.71, 18.24], [1.45, 5.87, 19.53], [0.0, 8.39, 19.53], [-4.36, 4.19, 20.83], [0.0, 6.71, 20.83], [0.0, 5.03, 22.16], [1.45, 7.55, 22.16], [1.45, 5.87, 23.49], [0.0, 8.39, 23.49], [-4.36, 4.19, 24.79], [0.0, 6.71, 24.79], [1.45, 5.87, 26.08], [0.0, 8.39, 26.08], [-0.0, 5.04, 27.43], [1.45, 7.55, 27.43], [-4.36, 4.21, 28.73], [-0.01, 6.7, 28.77], [1.45, 5.86, 30.07], [-0.0, 8.41, 30.01], [-4.37, 4.17, 31.24], [-0.01, 6.76, 31.31], [1.49, 7.58, 32.49], [2.91, 5.07, 6.59], [-1.45, 4.21, 7.76], [2.91, 6.7, 7.83], [4.36, 5.89, 9.07], [-2.91, 3.34, 9.0], [-1.45, 4.18, 10.31], [2.91, 6.73, 10.35], [2.91, 5.03, 11.64], [-1.45, 2.52, 11.65], [4.36, 5.87, 12.99], [-2.91, 3.36, 12.99], [-1.45, 4.19, 14.28], [2.91, 6.71, 14.28], [4.36, 5.87, 15.57], [-2.91, 3.36, 15.57], [2.91, 5.03, 16.91], [-1.45, 2.52, 16.91], [-1.45, 4.19, 18.24], [2.91, 6.71, 18.24], [4.36, 5.87, 19.53], [-2.91, 3.36, 19.53], [-1.45, 4.19, 20.83], [2.91, 6.71, 20.83], [2.91, 5.03, 22.16], [-1.45, 2.52, 22.16], [4.36, 5.87, 23.49], [-2.91, 3.36, 23.49], [-1.45, 4.19, 24.79], [2.91, 6.71, 24.79], [4.36, 5.87, 26.08], [-2.91, 3.36, 26.08], [2.9, 5.04, 27.42], [-1.45, 2.52, 27.44], [-1.45, 4.21, 28.75], [2.9, 6.71, 28.76], [4.36, 5.86, 30.05], [-2.91, 3.37, 30.02], [-1.45, 4.16, 31.27], [2.9, 6.72, 31.29], [-1.45, 2.45, 32.43], [-1.46, 2.83, 45.35], [2.42, 5.82, 44.59], [4.35, 4.85, 42.7], [-1.46, 2.69, 42.37], [2.42, 6.98, 40.23], [4.35, 4.82, 39.8], [2.42, 4.07, 37.79], [2.41, 6.94, 37.26], [4.35, 6.23, 35.12], [2.49, 4.03, 34.99], [2.42, 2.83, 45.35], [0.48, 0.79, 44.59], [-3.4, 4.85, 42.7], [2.42, 2.69, 42.37], [0.48, 1.94, 40.23], [-3.4, 4.82, 39.8], [0.47, 9.1, 37.79], [0.48, 1.91, 37.26], [-3.42, 6.18, 35.07], [0.41, 9.07, 34.99], [0.48, 7.87, 45.35], [-1.46, 5.82, 44.59], [0.48, 4.85, 42.7], [0.48, 7.72, 42.37], [-1.46, 6.98, 40.23], [0.48, 4.82, 39.8], [-1.46, 4.06, 37.78], [-1.46, 6.93, 37.23], [0.51, 6.18, 35.07], [-1.46, 4.07, 34.97]], "largest_force_eV_per_A": 0.034}, "notes_on_the_results": {"warnings": ["Alone, the slab of MgMoN₂ has states deep in its gap, as a face that isn't fully reconstructed does. Its bare levels, the dipole and the work may therefore be far from a real surface's, and so may the line-up where the crystals hardly bond.", "The Fermi level has reached r²SCAN's own valence band, whose carriers hold it back, so the barriers are less sure. The edges are read just behind the relaxed atoms.", "A negative barrier's size isn't reliable, since the edges were corrected after the charge had settled, and the k-mesh misses the band's extremum. It means that there is little or no barrier, and that the other is about the gap."]}, "run_times": ["structure search with the learned potential PET-MAD and D3 (190 atoms): 291 s on 16 vCPUs (AMD EPYC).", "r²SCAN+rVV10 potentials and edges of a bulk crystal in our DFT code (8 atoms): 4 s on 16 vCPUs (AMD EPYC).", "HSE06 band edges of a bulk crystal in our DFT code (8 atoms): 5 s on 16 vCPUs (AMD EPYC).", "r²SCAN+rVV10 relaxation of a slab in our DFT code, 3 runs (30 to 190 atoms): 33 to 566 s each on 16 vCPUs (AMD EPYC, Intel Xeon).", "r²SCAN+rVV10 single point of a slab in our DFT code, 3 runs (30 to 190 atoms): 17 to 914 s each on 16 vCPUs (AMD EPYC, Intel Xeon)."]}